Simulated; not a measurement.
{"material": "I-42d CuBSe₂(101) on R3m BaTiO₃(11-20)", "family": "junctions of semiconductors and insulators", "design": {"substrate": "BaTiO3 R3m", "film": "CuBSe2", "fit": 1}, "method": "One abrupt interface between two stoichiometric slabs in vacuum, at 0 K, with the film strained to the substrate. Indices are on the axes of each space group's standard setting. Each crystal was relaxed beforehand in r²SCAN+rVV10 in VASP. The learned potential PET-MAD ranked its faces and endings, and with D3 chose the arrangement, and but for magnetic metals and some other magnets set the film's thinning and inner displacements and each slab's far face, which DFT holds as they are. r²SCAN+rVV10 in our DFT code (PAW, 480 eV, dipole correction) relaxed up to 6 Å on each side of the interface, and the same atoms of each slab alone, for up to three pairs of endings. The values are those of the pair with the highest work of separation less the cost of its two cuts, which is the potential's less what the bare slabs gain in DFT. Band edges are those of the unstrained bulk crystals in HSE06, plus any spin–orbit shift from r²SCAN in VASP, lined up by the atoms' potentials in each slab's middle, and followed to the interface along any field there.", "check_against_measurements": {"summary": "The valence offsets were compared with published measurements on 103 pairs, whatever face was measured, and the conduction offsets on 40, many of them derived from measured gaps. They were 0.91 and 0.93 eV off (root mean square). Half of the valence offsets were within 0.38 eV, but 19 missed by over 1 eV, and the worst by 3.9 eV. Sorted afterwards, those with a face that is said to be made neutral by a partly filled plane, or with a warning of a field, did no better than predicting no change, and those with a gap of over 6 eV were about 1.2 eV off. The work and the dipole are unchecked. About a fifth of the library was added after this comparison: most of its magnets, ordered alloys and semimetals, every crystal of over 24 atoms, and those with Pr, Nd or a noble gas.", "properties": {"valence offset": {"bar": "missed, with a mean error in a change of 0.92 eV, against a bar of 0.35 and 1.76 for predicting no change", "least_change_taken_as_resolved": "0.95 eV"}, "conduction offset": {"bar": "missed, with a mean error in a change of 0.70 eV, against a bar of 0.35 and 1.42 for predicting no change", "least_change_taken_as_resolved": "0.95 eV"}}}, "known_limit": "Our DFT code often warns that a k-mesh, which is shifted off Γ, lacks the crystal's symmetry. For 107 bulk crystals with that warning, the HSE06 gaps were within 0.1 eV of VASP's. Its effect on the slabs is untested.", "warnings": ["Nothing tests how far the two crystals would react in time, or whether this interface could be grown. Other faces, endings or oxygen contents can give very different values."], "caution": "Some of these results are doubtful; see the notes after them.", "substrate": {"formula": "BaTiO3", "space_group": "R3m", "lattice_lengths_A": [5.654, 5.654, 6.944], "face": "(11-20)", "cells_in_the_ending": 1, "outer_planes_before_relaxing": "O, BaTiO at 1.4 Å, O₂ at 2.8 Å (the cut goes through a plane of O₂, and leaves it partly filled, with O)", "on_the_relaxed_bare_face": "each element's outermost atom lies at a depth of 0.0 Å for O, 1.0 Å for Ba and 1.2 Å for Ti", "hse06_gap_eV": 3.67, "r2scan_rvv10_gap_without_spin_orbit_coupling_eV": 2.6, "spin_orbit_coupling_included": true, "bare_ionisation_energy_eV": 7.01, "bare_electron_affinity_eV": 3.34}, "film": {"formula": "CuBSe2", "space_group": "I-42d", "lattice_lengths_A": [5.273, 5.273, 9.643], "face": "(101)", "cells_in_the_ending": 1, "outer_planes_before_relaxing": "Se, B at 0.4 Å, Se at 0.9 Å, B at 1.5 Å", "on_the_relaxed_bare_face": "each element's outermost atom lies at a depth of 0.0 Å for Se, 0.9 Å for B and 2.4 Å for Cu", "note": "The lattice lengths are the unstrained crystal's, and the bare levels the strained film's.", "hse06_gap_eV": 2.34, "r2scan_rvv10_gap_without_spin_orbit_coupling_eV": 1.66, "spin_orbit_coupling_included": true, "bare_ionisation_energy_eV": 5.81, "bare_electron_affinity_eV": 3.46}, "fit": "3 cells of CuBSe₂(101) on 4 of BaTiO₃(11-20), with [13-1] along [1-100], in 90.7 Å² and 236 atoms; the film is strained by +3.1% and +1.2% in the plane and −1.4% along its normal", "values": {"valence_offset_eV": 3.12, "conduction_offset_eV": 1.8, "work_of_separation_J_per_m2": 0.95, "shortest_distance_across_A": 1.34, "interface_dipole_eV": 1.92, "alignment": "staggered (type II), with the lower conduction edge in BaTiO₃ and the higher valence edge in CuBSe₂"}, "standard_errors": {"valence_offset_eV": 0.2, "conduction_offset_eV": 0.2, "interface_dipole_eV": 0.2}, "definitions": {"valence_offset_eV": "The film's valence edge less the substrate's.", "conduction_offset_eV": "The film's conduction edge less the substrate's.", "work_of_separation_J_per_m2": "The energy to part the interface into two relaxed slabs, with the film still strained.", "shortest_distance_across_A": "The shortest distance between an atom of the substrate and one of the film.", "interface_dipole_eV": "How far joining raises the film's levels against the substrate's, from where a common vacuum level puts them.", "standard_errors": "Rough allowances for tied endings, a field in a slab, charge in r²SCAN's bands or a semimetal's gap on the k-mesh. They aren't statistical, and leave out the method's own error."}, "search": ["the learned potential PET-MAD, with D3's dispersion, relaxed 32 placings of 2 pairs of endings, and has a work of separation of 1.04 J/m² for this one", "BaTiO₃ ends, before relaxing and in one cell of its face, in O, BaTiO at 1.4 Å, O₂ at 2.8 Å (the cut goes through a plane of O₂, and leaves it partly filled, with O)", "CuBSe₂ ends, before relaxing and in one cell of its face, in Se, B at 0.4 Å, Se at 0.9 Å, B at 1.5 Å"], "other_endings": ["in the same DFT with CuBSe₂ ending in Cu, Se at 0.6 Å, Cu at 1.2 Å, Se at 1.9 Å, which ranks 0.04 J/m² behind: valence offset +2.91 eV, conduction offset +1.58 eV, dipole +1.19 eV and work of separation 0.91 J/m², with a bare ionisation energy of 5.29 eV for CuBSe₂ and Cu–O nearest across (its joined cell's furthest atom, of Cu, moved 0.49 Å; less sure, for charge in r²SCAN's own bands)"], "bonding": "shortest distance across 1.34 Å (B–O, the film's atom first); contacts within 1.17 times their covalent radii and 0.7 Å of both atoms' shortest: B–O 2.2 per nm² at 1.34–1.37 Å, Se–Ti 2.2 per nm² at 3.08–3.25 Å, Se–Ba 5.5 per nm² at 3.19–3.50 Å", "structure": {"cell_A": [[-7.988, 5.664, 0.0], [-8.018, -5.664, 0.0], [0.0, 0.0, 51.2]], "symbols": "O Ba Ti O O O Ba Ti O O O Ba Ti O O O Ba Ti O O O Ba Ti O O O Ba Ti O O O Ba Ti O O O Ba Ti O O O Ba Ti O O O Ba Ti O O O Ba Ti O O O Ba Ti O O O Ba Ti O O O Ba Ti O O O Ba Ti O O O Ba Ti O O O Ba Ti O O O Ba Ti O O O Ba Ti O O O Ba Ti O O O Ba Ti O O O Ba Ti O O O Ba Ti O O O Ba Ti O O O Ba Ti O O O Ba Ti O O O Ba Ti O O O Ba Ti O O Cu Se Cu Se B Se B Se Cu Se Cu Se B Se B Se Cu Se Cu Se B Se B Se Cu Se Cu Se B Se B Se Cu Se Cu Se B Se B Se Cu Se Cu Se B Se B Se Cu Se Cu Se B Se B Se Cu Se Cu Se B Se B Se Cu Se Cu Se B Se B Se Cu Se Cu Se B Se B Se Cu Se Cu Se B Se B Se Cu Se Cu Se B Se B Se", "substrate_atoms": 140, "positions_from_the_learned_potential_A": [[-2.04, -1.43, 6.64], [-8.01, 5.64, 7.68], [-10.0, 3.03, 7.9], [-8.04, 2.67, 7.82], [-10.03, 4.16, 9.31], [-10.05, 1.24, 9.16], [-8.0, 2.82, 10.67], [-9.95, 0.08, 10.62], [-0.08, -0.05, 10.62], [-10.04, 1.34, 12.04], [-10.04, 4.17, 12.07], [-7.99, 5.66, 13.47], [-9.96, 2.89, 13.47], [-8.06, 2.77, 13.47], [-10.04, 4.17, 14.87], [-10.04, 1.34, 14.9], [-8.0, 2.83, 16.3], [-9.97, 0.05, 16.3], [-8.06, 5.6, 16.3], [-10.04, 1.34, 17.69], [-10.04, 4.17, 17.73], [-7.99, 5.66, 19.12], [-9.96, 2.89, 19.12], [-8.06, 2.77, 19.12], [-10.04, 4.14, 20.55], [-10.04, 1.33, 20.61], [-8.01, 2.79, 21.9], [-9.93, -0.02, 21.94], [-8.07, 5.55, 21.99], [-10.03, 1.28, 23.5], [-10.02, 4.2, 23.5], [-7.98, 5.63, 24.93], [-9.96, 2.82, 24.62], [-8.07, 2.75, 24.72], [-10.16, 3.49, 26.43], [-6.03, 4.23, 6.64], [-12.02, -0.02, 7.68], [-6.0, 3.03, 7.9], [-4.04, 2.67, 7.82], [-6.03, 4.16, 9.31], [-6.05, 1.24, 9.16], [-4.0, 2.82, 10.67], [-5.95, 0.08, 10.62], [-12.08, -0.05, 10.62], [-6.04, 1.34, 12.04], [-6.03, 4.17, 12.07], [-12.01, -0.0, 13.47], [-5.96, 2.89, 13.47], [-4.06, 2.77, 13.47], [-6.03, 4.17, 14.87], [-6.04, 1.34, 14.9], [-4.0, 2.83, 16.3], [-5.96, 0.05, 16.3], [-12.07, -0.06, 16.3], [-6.04, 1.34, 17.69], [-6.03, 4.17, 17.73], [-12.01, -0.0, 19.12], [-5.96, 2.89, 19.12], [-4.06, 2.77, 19.12], [-6.04, 4.16, 20.53], [-6.04, 1.33, 20.62], [-3.98, 2.79, 21.9], [-5.93, -0.02, 21.95], [-12.1, -0.06, 21.99], [-6.07, 1.24, 23.5], [-6.01, 4.1, 23.36], [-12.07, -0.05, 24.83], [-5.94, 2.79, 24.56], [-4.08, 2.62, 24.74], [-5.92, 4.05, 26.12], [-10.04, -1.43, 6.64], [-8.02, -0.02, 7.68], [-10.02, -2.63, 7.9], [-8.06, -3.0, 7.82], [-10.05, -1.51, 9.31], [-2.04, 1.24, 9.16], [-8.01, -2.84, 10.67], [-1.94, 0.08, 10.62], [-8.08, -0.05, 10.62], [-2.04, 1.34, 12.04], [-10.05, -1.49, 12.07], [-8.01, -0.0, 13.47], [-9.97, -2.78, 13.47], [-8.08, -2.89, 13.47], [-10.05, -1.49, 14.87], [-2.04, 1.34, 14.9], [-8.01, -2.84, 16.3], [-1.96, 0.05, 16.3], [-8.07, -0.06, 16.3], [-2.04, 1.34, 17.69], [-10.05, -1.49, 17.73], [-8.01, -0.0, 19.12], [-9.97, -2.78, 19.12], [-8.08, -2.89, 19.12], [-10.05, -1.47, 20.51], [-2.03, 1.34, 20.61], [-8.01, -2.87, 21.96], [-1.94, 0.07, 22.0], [-8.1, -0.06, 21.98], [-2.03, 1.22, 23.45], [-10.07, -1.56, 23.22], [-8.03, -0.03, 25.07], [-9.98, -2.66, 24.74], [-8.07, -2.95, 24.76], [-10.14, -1.33, 25.8], [-6.04, -1.43, 6.64], [-4.02, -0.02, 7.68], [-6.01, -2.63, 7.9], [-12.05, 2.67, 7.82], [-6.05, -1.51, 9.31], [-14.05, 1.24, 9.16], [-12.0, 2.82, 10.67], [-13.95, 0.08, 10.62], [-4.08, -0.05, 10.62], [-14.04, 1.34, 12.04], [-6.05, -1.49, 12.07], [-4.0, -0.0, 13.47], [-5.97, -2.78, 13.47], [-12.07, 2.77, 13.47], [-6.05, -1.49, 14.87], [-14.04, 1.34, 14.9], [-12.0, 2.83, 16.3], [-13.97, 0.05, 16.3], [-4.07, -0.06, 16.3], [-14.04, 1.34, 17.69], [-6.05, -1.49, 17.73], [-4.0, -0.0, 19.12], [-5.97, -2.78, 19.12], [-12.07, 2.77, 19.12], [-6.04, -1.47, 20.52], [-14.05, 1.35, 20.6], [-12.0, 2.79, 21.92], [-13.97, 0.06, 21.96], [-4.08, -0.07, 22.0], [-14.12, 1.19, 23.45], [-6.07, -1.53, 23.26], [-3.98, -0.07, 25.04], [-5.98, -2.65, 24.72], [-12.07, 2.73, 24.6], [-6.03, -1.41, 25.92], [-5.44, -1.85, 44.28], [-9.97, 2.69, 44.56], [-13.64, 1.38, 43.48], [-3.96, -0.77, 43.01], [-10.63, 3.22, 42.68], [-11.77, 1.5, 42.08], [-5.37, -0.24, 41.52], [-9.34, 3.82, 41.13], [-5.41, -3.72, 40.41], [-14.94, 0.23, 39.81], [-2.74, -1.49, 39.22], [-12.03, 2.31, 38.48], [-10.7, 0.7, 38.1], [-9.09, 4.62, 37.53], [-5.38, -2.79, 36.97], [-6.71, -4.4, 36.59], [-2.74, -0.61, 35.85], [-4.27, -2.35, 35.25], [-10.74, 1.57, 34.65], [-1.37, -0.3, 33.92], [-5.38, -1.91, 33.54], [-6.45, -3.65, 32.97], [-13.37, 0.26, 32.4], [-4.03, -1.33, 32.02], [-10.76, 2.44, 31.27], [-12.31, 0.69, 30.68], [-5.31, -0.86, 30.05], [-9.43, 2.77, 29.34], [-13.44, 1.19, 28.99], [-3.74, -0.47, 28.31], [-10.72, 3.34, 27.67], [-12.22, 1.73, 27.49], [-10.77, -1.85, 44.28], [-7.32, -2.97, 44.56], [-2.97, 1.38, 43.48], [-9.29, -0.77, 43.01], [-7.98, -2.45, 42.68], [-9.11, -4.17, 42.08], [-10.71, -0.24, 41.52], [-6.69, -1.85, 41.13], [-10.74, -3.72, 40.41], [-4.27, 0.23, 39.81], [-8.08, -1.49, 39.22], [-9.38, -3.36, 38.48], [-8.05, -4.97, 38.1], [-6.44, -1.05, 37.53], [-10.71, -2.79, 36.97], [-4.03, 1.27, 36.59], [-8.08, -0.61, 35.85], [-9.61, -2.35, 35.25], [-8.08, -4.1, 34.65], [-6.7, -0.3, 33.92], [-10.71, -1.91, 33.54], [-3.76, 2.01, 32.97], [-2.69, 0.28, 32.41], [-9.38, -1.3, 32.02], [-8.11, -3.17, 31.3], [-1.58, 0.71, 30.75], [-10.74, -1.08, 30.08], [-6.66, -2.73, 29.45], [-2.71, 1.22, 29.05], [-9.1, -0.5, 28.37], [-8.3, -2.33, 28.44], [-9.34, -3.82, 27.58], [-8.09, 3.82, 44.28], [-4.64, 2.69, 44.56], [-8.31, 1.38, 43.48], [-14.63, -0.77, 43.01], [-5.29, 3.22, 42.68], [-6.43, 1.5, 42.08], [-8.03, 5.42, 41.52], [-12.02, -1.85, 41.13], [-8.06, 1.94, 40.41], [-9.61, 0.23, 39.81], [-13.41, -1.49, 39.22], [-6.7, 2.31, 38.48], [-5.37, 0.7, 38.1], [-11.78, -1.05, 37.53], [-8.03, 2.87, 36.97], [-9.37, 1.27, 36.59], [-13.41, -0.61, 35.85], [-6.93, 3.31, 35.25], [-5.4, 1.57, 34.65], [-12.04, -0.3, 33.92], [-8.03, 3.75, 33.54], [-9.1, 2.01, 32.97], [-8.02, 0.29, 32.4], [-6.67, 4.3, 32.04], [-5.29, 2.5, 31.21], [-6.91, 0.79, 30.72], [-8.16, 4.56, 30.22], [-3.97, 2.78, 29.28], [-8.06, 1.22, 29.03], [-14.81, -0.34, 28.48], [-6.27, 3.75, 27.36], [-6.71, 1.78, 27.55]], "relaxed_positions_A": [[-2.04, -1.43, 6.64], [-8.01, 5.64, 7.68], [-10.0, 3.03, 7.9], [-8.04, 2.67, 7.82], [-10.03, 4.16, 9.31], [-10.05, 1.24, 9.16], [-8.0, 2.82, 10.67], [-9.95, 0.08, 10.62], [-0.08, -0.05, 10.62], [-10.04, 1.34, 12.04], [-10.04, 4.17, 12.07], [-7.99, 5.66, 13.47], [-9.96, 2.89, 13.47], [-8.06, 2.77, 13.47], [-10.04, 4.17, 14.87], [-10.04, 1.34, 14.9], [-8.0, 2.83, 16.3], [-9.97, 0.05, 16.3], [-8.06, 5.6, 16.3], [-10.04, 1.34, 17.69], [-10.04, 4.17, 17.73], [-7.99, 5.66, 19.12], [-9.96, 2.89, 19.12], [-8.06, 2.77, 19.12], [-10.04, 4.15, 20.54], [-10.04, 1.33, 20.6], [-8.01, 2.79, 21.9], [-9.93, -0.02, 21.95], [-8.06, 5.56, 21.97], [-10.03, 1.28, 23.49], [-10.01, 4.22, 23.46], [-7.98, 5.63, 24.98], [-9.97, 2.83, 24.61], [-8.07, 2.76, 24.69], [-10.14, 3.56, 26.4], [-6.03, 4.23, 6.64], [-12.02, -0.02, 7.68], [-6.0, 3.03, 7.9], [-4.04, 2.67, 7.82], [-6.03, 4.16, 9.31], [-6.05, 1.24, 9.16], [-4.0, 2.82, 10.67], [-5.95, 0.08, 10.62], [-12.08, -0.05, 10.62], [-6.04, 1.34, 12.04], [-6.03, 4.17, 12.07], [-12.01, -0.0, 13.47], [-5.96, 2.89, 13.47], [-4.06, 2.77, 13.47], [-6.03, 4.17, 14.87], [-6.04, 1.34, 14.9], [-4.0, 2.83, 16.3], [-5.96, 0.05, 16.3], [-12.07, -0.06, 16.3], [-6.04, 1.34, 17.69], [-6.03, 4.17, 17.73], [-12.01, -0.0, 19.12], [-5.96, 2.89, 19.12], [-4.06, 2.77, 19.12], [-6.03, 4.16, 20.52], [-6.04, 1.34, 20.61], [-3.97, 2.79, 21.9], [-5.93, -0.02, 21.95], [-12.09, -0.06, 21.98], [-6.06, 1.23, 23.5], [-6.01, 4.11, 23.35], [-12.06, -0.05, 24.83], [-5.94, 2.8, 24.55], [-4.07, 2.64, 24.71], [-5.91, 4.03, 26.1], [-10.04, -1.43, 6.64], [-8.02, -0.02, 7.68], [-10.02, -2.63, 7.9], [-8.06, -3.0, 7.82], [-10.05, -1.51, 9.31], [-2.04, 1.24, 9.16], [-8.01, -2.84, 10.67], [-1.94, 0.08, 10.62], [-8.08, -0.05, 10.62], [-2.04, 1.34, 12.04], [-10.05, -1.49, 12.07], [-8.01, -0.0, 13.47], [-9.97, -2.78, 13.47], [-8.08, -2.89, 13.47], [-10.05, -1.49, 14.87], [-2.04, 1.34, 14.9], [-8.01, -2.84, 16.3], [-1.96, 0.05, 16.3], [-8.07, -0.06, 16.3], [-2.04, 1.34, 17.69], [-10.05, -1.49, 17.73], [-8.01, -0.0, 19.12], [-9.97, -2.78, 19.12], [-8.08, -2.89, 19.12], [-10.05, -1.47, 20.5], [-2.03, 1.35, 20.6], [-8.01, -2.87, 21.97], [-1.93, 0.07, 22.0], [-8.09, -0.06, 21.97], [-2.01, 1.23, 23.44], [-10.05, -1.56, 23.21], [-8.02, -0.03, 25.05], [-9.97, -2.66, 24.74], [-8.05, -2.93, 24.75], [-10.13, -1.32, 25.78], [-6.04, -1.43, 6.64], [-4.02, -0.02, 7.68], [-6.01, -2.63, 7.9], [-12.05, 2.67, 7.82], [-6.05, -1.51, 9.31], [-14.05, 1.24, 9.16], [-12.0, 2.82, 10.67], [-13.95, 0.08, 10.62], [-4.08, -0.05, 10.62], [-14.04, 1.34, 12.04], [-6.05, -1.49, 12.07], [-4.0, -0.0, 13.47], [-5.97, -2.78, 13.47], [-12.07, 2.77, 13.47], [-6.05, -1.49, 14.87], [-14.04, 1.34, 14.9], [-12.0, 2.83, 16.3], [-13.97, 0.05, 16.3], [-4.07, -0.06, 16.3], [-14.04, 1.34, 17.69], [-6.05, -1.49, 17.73], [-4.0, -0.0, 19.12], [-5.97, -2.78, 19.12], [-12.07, 2.77, 19.12], [-6.04, -1.47, 20.51], [-14.05, 1.36, 20.59], [-11.99, 2.8, 21.92], [-13.97, 0.06, 21.96], [-4.07, -0.07, 21.98], [-14.11, 1.19, 23.44], [-6.06, -1.53, 23.24], [-3.96, -0.05, 25.04], [-5.96, -2.64, 24.73], [-12.04, 2.75, 24.59], [-6.01, -1.37, 25.89], [-5.48, -1.85, 44.25], [-10.01, 2.69, 44.52], [-13.68, 1.38, 43.44], [-4.0, -0.77, 42.97], [-10.67, 3.22, 42.65], [-11.81, 1.5, 42.05], [-5.41, -0.25, 41.49], [-9.38, 3.81, 41.1], [-5.45, -3.72, 40.38], [-14.98, 0.23, 39.78], [-2.78, -1.49, 39.18], [-12.07, 2.3, 38.45], [-10.74, 0.7, 38.07], [-9.13, 4.62, 37.5], [-5.42, -2.79, 36.93], [-6.75, -4.4, 36.56], [-2.78, -0.61, 35.82], [-4.31, -2.35, 35.22], [-10.78, 1.57, 34.62], [-1.41, -0.3, 33.88], [-5.42, -1.91, 33.51], [-6.49, -3.65, 32.94], [-13.41, 0.26, 32.36], [-4.07, -1.33, 31.99], [-10.8, 2.44, 31.24], [-12.35, 0.7, 30.63], [-5.34, -0.87, 30.03], [-9.46, 2.76, 29.3], [-13.49, 1.2, 28.95], [-3.76, -0.47, 28.29], [-10.69, 3.41, 27.65], [-12.31, 1.8, 27.42], [-10.81, -1.85, 44.25], [-7.36, -2.98, 44.52], [-3.01, 1.38, 43.44], [-9.33, -0.77, 42.97], [-8.01, -2.45, 42.65], [-9.15, -4.17, 42.05], [-10.75, -0.25, 41.49], [-6.73, -1.85, 41.1], [-10.78, -3.72, 40.38], [-4.31, 0.23, 39.78], [-8.12, -1.49, 39.18], [-9.42, -3.36, 38.45], [-8.09, -4.97, 38.07], [-6.48, -1.05, 37.5], [-10.75, -2.79, 36.93], [-4.07, 1.27, 36.56], [-8.12, -0.61, 35.82], [-9.65, -2.35, 35.22], [-8.12, -4.1, 34.62], [-6.74, -0.3, 33.88], [-10.75, -1.91, 33.51], [-3.8, 2.01, 32.94], [-2.73, 0.28, 32.38], [-9.42, -1.3, 31.98], [-8.13, -3.17, 31.27], [-1.61, 0.71, 30.71], [-10.79, -1.06, 30.02], [-6.7, -2.74, 29.41], [-2.74, 1.22, 29.02], [-9.14, -0.49, 28.33], [-8.33, -2.32, 28.4], [-9.38, -3.83, 27.53], [-8.13, 3.82, 44.25], [-4.68, 2.69, 44.52], [-8.35, 1.38, 43.44], [-14.67, -0.77, 42.97], [-5.33, 3.22, 42.65], [-6.47, 1.5, 42.05], [-8.07, 5.42, 41.49], [-12.06, -1.85, 41.1], [-8.1, 1.94, 40.38], [-9.65, 0.23, 39.78], [-13.45, -1.49, 39.18], [-6.74, 2.3, 38.45], [-5.41, 0.7, 38.07], [-11.81, -1.05, 37.5], [-8.07, 2.87, 36.93], [-9.41, 1.27, 36.56], [-13.45, -0.61, 35.82], [-6.97, 3.31, 35.22], [-5.44, 1.57, 34.62], [-12.08, -0.3, 33.88], [-8.07, 3.75, 33.51], [-9.14, 2.01, 32.94], [-8.06, 0.29, 32.38], [-6.71, 4.3, 32.01], [-5.33, 2.5, 31.18], [-6.95, 0.78, 30.69], [-8.2, 4.56, 30.18], [-4.0, 2.78, 29.25], [-8.09, 1.2, 29.01], [-14.83, -0.34, 28.44], [-6.27, 3.73, 27.36], [-6.74, 1.78, 27.53]], "largest_force_eV_per_A": 0.027}, "notes_on_the_results": {"warnings": ["BaTiO₃'s bare levels, and so the dipole, are those of its partly filled plane, and may be far from a real surface's. So may the line-up, where the crystals hardly bond.", "In r²SCAN's narrower gaps the two crystals' bands overlap, so charge that passes between them may make the offsets too small."]}, "run_times": ["structure search with the learned potential PET-MAD and D3 (236 atoms): 545 s on 16 vCPUs (AMD EPYC).", "r²SCAN+rVV10 potentials and edges of a bulk crystal in our DFT code, 2 runs (5 to 8 atoms): 8 to 9 s each on 16 vCPUs (AMD EPYC, Intel Xeon).", "HSE06 band edges of a bulk crystal in our DFT code, 2 runs (5 to 8 atoms): 6 to 15 s each on 16 vCPUs (AMD EPYC).", "r²SCAN+rVV10 relaxation of a slab in our DFT code, 5 runs (96 to 236 atoms): 100 to 914 s each on 16 vCPUs (Intel Xeon).", "r²SCAN+rVV10 single point of a slab in our DFT code, 5 runs (96 to 236 atoms): 38 to 782 s each on 16 vCPUs (AMD EPYC, Intel Xeon)."]}